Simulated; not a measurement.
{"series": "Adsorption of HfCl4 on monoclinic ZrO₂(001)", "what_changes": "how the surface is ended", "about": "These values are gathered from the members' own records, and the series may have further members that aren't given here. A pair of members is compared in the methods that have both. The methods disagree on it if two put it in opposite orders, each by more than any stated margin, and it's otherwise too close to tell if one is within that margin. Signs are counted likewise. A percentage is null where the mean size is within the margin. Agreement between methods doesn't show that they're right.", "quantities": [{"quantity": "adsorption energy, in eV", "methods_and_checks": ["Plane-wave PAW DFT, with one adsorbate in a periodic slab's cell. A learned potential proposed the poses, r²SCAN+rVV10 relaxed the best, and the other functionals took its lowest structure, which they relaxed again on metals and left as it was elsewhere, so another form may be lower in them. Each value is for the lowest structure found in which the adsorbate stays whole, counted from the clean slab and the free adsorbate, and is negative for binding. A member that reacted in every start, or in effect in its lowest structure, is missing. Reactions weren't searched for and no barrier was calculated, so a member with no remark on a lower product may be only metastable too. Members can also differ in their cell, as each one's coverage shows, and unlike surfaces in their slab's thickness and in how fully they're ended."], "members": [{"member": "bare monoclinic ZrO₂(001)", "note": "0.9 per nm²; Hf bonded to the surface's O at 1.97 Å, with 1 Hf–Cl bond much stretched, with 2 Zr–O bonds of the slab opened; counted from a metastable form of the clean slab; its class is unchecked against measurements; its own record has a doubt", "r²SCAN+rVV10": -4.29, "rev-vdW-DF2": -3.61, "RPBE-D3": -2.93, "HSE06-D3": -4.67, "ωB97M-V": -4.61}, {"member": "fluorinated monoclinic ZrO₂(001), with 7.5 bridging F per nm²", "note": "0.9 per nm²; Hf bonded to the surface's O at 2.07 Å; its class is unchecked against measurements", "r²SCAN+rVV10": -2.41, "rev-vdW-DF2": -1.97, "RPBE-D3": -1.6, "HSE06-D3": -2.6, "ωB97M-V": -2.58}, {"member": "hydroxylated monoclinic ZrO₂(001), with 7.5 bridging OH per nm²", "note": "0.9 per nm²; Hf bonded to the surface's O at 2.05 Å, hydrogen-bonded; its class is unchecked against measurements", "r²SCAN+rVV10": -2.75, "rev-vdW-DF2": -2.29, "RPBE-D3": -1.97, "HSE06-D3": -3.0, "ωB97M-V": -2.97}], "agreement": {"margin": 0.05, "all methods": {"on_each_member's_sign": {"agree": 3, "disagree": 0}, "on_each_pair's_order": {"agree": 3, "disagree": 0}}, "rev-vdW-DF2 against r²SCAN+rVV10": {"on_each_member's_sign": {"agree": 3, "disagree": 0}, "on_each_pair's_order": {"agree": 3, "disagree": 0}, "mean_difference": 0.527, "mean_absolute_difference_as_percent_of_the_mean_size": 16.7, "mean_absolute_difference_in_changes_between_members_as_percent_of_their_mean_size": 12.8}, "RPBE-D3 against r²SCAN+rVV10": {"on_each_member's_sign": {"agree": 3, "disagree": 0}, "on_each_pair's_order": {"agree": 3, "disagree": 0}, "mean_difference": 0.983, "mean_absolute_difference_as_percent_of_the_mean_size": 31.2, "mean_absolute_difference_in_changes_between_members_as_percent_of_their_mean_size": 30.9}, "HSE06-D3 against r²SCAN+rVV10": {"on_each_member's_sign": {"agree": 3, "disagree": 0}, "on_each_pair's_order": {"agree": 3, "disagree": 0}, "mean_difference": -0.273, "mean_absolute_difference_as_percent_of_the_mean_size": 8.7, "mean_absolute_difference_in_changes_between_members_as_percent_of_their_mean_size": 10.1}, "ωB97M-V against r²SCAN+rVV10": {"on_each_member's_sign": {"agree": 3, "disagree": 0}, "on_each_pair's_order": {"agree": 3, "disagree": 0}, "mean_difference": -0.237, "mean_absolute_difference_as_percent_of_the_mean_size": 7.5, "mean_absolute_difference_in_changes_between_members_as_percent_of_their_mean_size": 8.0}}}]}